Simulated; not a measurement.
{"material": "amorphous Si₅₈Sr₂₈Al₈Ti₆ oxide", "family": "silicate, aluminate and oxynitride glasses", "design": {"Al": 8, "Mg": 0, "Sr": 28, "La": 0, "Y": 0, "Sc": 0, "Ta": 0, "Ti": 6, "nitrogen": 0}, "nominal_atomic_percent": {"Si": 21.64, "Sr": 10.45, "Al": 2.98, "Ti": 2.24, "O": 62.69}, "method": "One small cell of this glass, which a learned potential quenched from the melt. r²SCAN in the DFT code relaxed the atoms without spin, in a cell whose volume the potential had set, and HSE06 was run on the result. A gap lies between a cell's highest filled and lowest empty levels at Γ, so tail and defect states count. The formation energy is from the elements' crystals and O₂ and N₂ molecules, with no correction. The quench is many orders of magnitude faster than any real melt's, and the glass has no hydrogen or pores, so a deposited film may be denser or lighter. This composition may crystallise or unmix when it is really melted.", "check_against_measurements": "None of these values has been checked against measurements.", "atoms_in_the_cell": {"Al": 4, "O": 50, "Si": 17, "Sr": 8, "Ti": 1}, "shows_crystalline_order": false, "formation_energy_ev_per_atom": -3.069, "r2scan_gap_ev": 3.91, "hse06_gap_ev": 5.216, "relaxation": {"converged": true, "steps": 8, "energy_change_ev": -0.126, "largest_force_left_ev_per_angstrom": 0.057}, "structure_from_the_learned_potential": {"cubic_cell_side_angstrom": 10.563, "positions_angstrom": {"Al": [[7.4, 7.883, 3.061], [8.842, 4.115, 9.957], [2.763, 4.182, 7.103], [7.018, 5.265, 7.358]], "O": [[6.646, 0.609, 1.067], [3.975, 1.461, 1.644], [3.144, 5.784, 6.597], [0.358, 1.781, 5.418], [5.867, 0.474, 6.217], [0.983, 4.141, 6.545], [8.315, 0.609, 7.373], [9.998, 4.674, 3.324], [9.487, 2.528, 10.326], [1.747, 3.551, 3.887], [7.614, 4.363, 0.588], [8.254, 6.615, 7.159], [4.216, 10.425, 4.294], [4.526, 10.335, 10.058], [4.914, 3.409, 0.262], [4.094, 7.739, 5.093], [3.627, 7.737, 1.093], [5.348, 2.458, 4.449], [5.406, 1.974, 8.949], [0.136, 0.246, 0.49], [2.908, 2.708, 6.069], [7.786, 6.572, 1.935], [5.704, 8.101, 2.731], [2.701, 9.697, 6.37], [5.902, 4.666, 8.592], [10.299, 8.927, 9.032], [8.164, 9.283, 2.298], [6.621, 4.282, 3.094], [5.424, 5.819, 1.382], [6.824, 0.465, 3.731], [1.47, 4.891, 1.612], [2.021, 8.904, 3.923], [3.424, 3.669, 8.606], [8.494, 4.385, 8.269], [3.974, 8.046, 9.063], [5.802, 6.393, 6.628], [8.898, 1.225, 2.139], [8.2, 7.247, 4.438], [4.766, 5.066, 4.653], [6.039, 8.129, 0.065], [0.56, 2.447, 1.878], [7.618, 9.049, 6.12], [1.278, 0.517, 8.607], [6.309, 9.468, 8.333], [7.034, 4.084, 5.848], [10.114, 7.895, 6.002], [10.165, 5.347, 10.193], [1.949, 9.193, 10.413], [0.2, 7.276, 1.363], [1.898, 6.527, 10.017]], "Si": [[5.218, 7.447, 1.362], [6.025, 3.985, 4.606], [0.712, 10.042, 9.671], [7.068, 10.239, 7.07], [6.948, 5.195, 1.751], [3.24, 9.143, 4.972], [4.961, 3.549, 9.197], [4.462, 6.31, 5.795], [8.486, 7.686, 5.973], [2.835, 7.85, 10.219], [5.254, 9.027, 9.47], [7.608, 0.258, 2.318], [5.52, 0.809, 4.637], [9.978, 1.653, 0.996], [0.626, 3.879, 2.692], [0.753, 6.002, 0.584], [1.422, 2.964, 5.415]], "Sr": [[0.061, 6.249, 7.843], [8.717, 8.093, 0.14], [0.254, 10.143, 6.574], [8.982, 2.746, 6.637], [2.36, 10.359, 2.077], [0.222, 7.033, 3.765], [3.532, 0.897, 7.745], [3.876, 3.856, 2.36]], "Ti": [[5.165, 1.408, 0.32]]}}, "structure_relaxed_by_dft": {"cubic_cell_side_angstrom": 10.563, "positions_angstrom": {"Al": [[7.341, 7.891, 3.094], [8.862, 4.082, 9.941], [2.789, 4.188, 7.073], [7.027, 5.258, 7.358]], "O": [[6.7, 0.628, 1.037], [4.023, 1.497, 1.676], [3.172, 5.782, 6.55], [0.368, 1.784, 5.431], [5.899, 0.528, 6.209], [1.003, 4.159, 6.517], [8.297, 0.626, 7.44], [10.016, 4.7, 3.304], [9.463, 2.491, 10.352], [1.761, 3.55, 3.874], [7.644, 4.424, 0.56], [8.245, 6.623, 7.202], [4.227, 10.448, 4.317], [4.476, 10.316, 10.161], [4.932, 3.393, 0.253], [4.137, 7.776, 5.119], [3.619, 7.705, 1.064], [5.356, 2.49, 4.458], [5.352, 1.928, 8.973], [0.129, 0.224, 0.528], [2.917, 2.705, 6.059], [7.796, 6.593, 1.98], [5.658, 8.133, 2.7], [2.676, 9.694, 6.368], [5.923, 4.593, 8.562], [10.245, 8.952, 9.064], [8.141, 9.281, 2.327], [6.668, 4.261, 3.069], [5.449, 5.823, 1.387], [6.817, 0.487, 3.719], [1.494, 4.882, 1.599], [2.073, 8.896, 3.895], [3.425, 3.66, 8.586], [8.547, 4.368, 8.244], [3.951, 8.065, 9.042], [5.815, 6.41, 6.656], [8.914, 1.221, 2.183], [8.093, 7.244, 4.494], [4.808, 5.112, 4.627], [6.024, 8.131, 0.042], [0.545, 2.467, 1.883], [7.607, 9.067, 6.175], [1.257, 0.512, 8.643], [6.221, 9.532, 8.329], [7.05, 4.12, 5.827], [10.07, 7.885, 5.996], [10.187, 5.312, 10.181], [1.924, 9.154, 10.391], [0.207, 7.243, 1.34], [1.907, 6.494, 9.996]], "Si": [[5.212, 7.44, 1.339], [6.045, 4.017, 4.58], [0.687, 10.037, 9.694], [7.053, 10.277, 7.097], [6.982, 5.207, 1.752], [3.246, 9.154, 4.982], [4.956, 3.516, 9.183], [4.498, 6.34, 5.798], [8.444, 7.694, 6.009], [2.821, 7.828, 10.19], [5.21, 9.05, 9.482], [7.613, 0.267, 2.316], [5.524, 0.842, 4.64], [9.984, 1.64, 1.023], [0.636, 3.888, 2.692], [0.765, 5.973, 0.563], [1.435, 2.954, 5.408]], "Sr": [[0.005, 6.142, 7.785], [8.737, 8.068, 0.159], [0.218, 10.135, 6.616], [8.943, 2.714, 6.581], [2.561, 10.244, 2.012], [0.156, 7.058, 3.742], [3.484, 0.907, 7.751], [3.867, 3.864, 2.318]], "Ti": [[5.182, 1.414, 0.34]]}}, "run_times": ["a learned potential's quench at 7 K/ps in LAMMPS, 4 melts to a run, 4 runs (402 atoms): 3,498 to 4,213 s each on 4 vCPUs (AMD EPYC).", "a learned potential's quench of 6 small cells in LAMMPS (78 atoms): 209 s on 4 vCPUs (AMD EPYC).", "r²SCAN relaxation, 6 runs (78 to 80 atoms): 22 to 138 s each on 16 vCPUs (AMD EPYC, Intel Xeon).", "r²SCAN single point, 6 runs (78 to 80 atoms): 6 to 13 s each on 16 vCPUs (AMD EPYC, Intel Xeon).", "HSE06 single point, 6 runs (78 to 80 atoms): 14 to 44 s each on 16 vCPUs (AMD EPYC, Intel Xeon)."]}